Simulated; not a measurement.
{"series": "Adsorption of the chlorosilanes on Si(100)-(2×1), with one Br on each dimer atom", "what_changes": "the number of Cl", "about": "These values are gathered from the members' own records, and the series may have further members that aren't given here. A pair of members is compared in the methods that have both. The methods disagree on it if two put it in opposite orders, each by more than any stated margin, and it's otherwise too close to tell if one is within that margin. Signs are counted likewise. A percentage is null where the mean size is within the margin. Agreement between methods doesn't show that they're right.", "quantities": [{"quantity": "adsorption energy, in eV", "methods_and_checks": ["Plane-wave PAW DFT, with one adsorbate in a periodic slab's cell. A learned potential proposed the poses, r²SCAN+rVV10 relaxed the best, and the other functionals took its lowest structure, which they relaxed again on metals and left as it was elsewhere, so another form may be lower in them. Each value is for the lowest structure found in which the adsorbate stays whole, counted from the clean slab and the free adsorbate, and is negative for binding. A member that reacted in every start, or in effect in its lowest structure, is missing. Reactions weren't searched for and no barrier was calculated, so a member with no remark on a lower product may be only metastable too. Members can also differ in their cell, as each one's coverage shows, and unlike surfaces in their slab's thickness and in how fully they're ended."], "members": [{"member": "SiH4", "note": "0.8 per nm²; no bond to the surface; its class is unchecked against measurements", "r²SCAN+rVV10": -0.15, "rev-vdW-DF2": -0.14, "RPBE-D3": -0.16, "HSE06-D3": -0.2, "ωB97M-V": -0.18}, {"member": "SiH2Cl2", "note": "0.8 per nm²; no bond to the surface; its class is unchecked against measurements", "r²SCAN+rVV10": -0.27, "rev-vdW-DF2": -0.24, "RPBE-D3": -0.26, "HSE06-D3": -0.35, "ωB97M-V": -0.31}, {"member": "SiCl4", "note": "0.8 per nm²; no bond to the surface; its class is unchecked against measurements", "r²SCAN+rVV10": -0.31, "rev-vdW-DF2": -0.27, "RPBE-D3": -0.28, "HSE06-D3": -0.39, "ωB97M-V": -0.35}], "agreement": {"margin": 0.05, "all methods": {"on_each_member's_sign": {"agree": 3, "disagree": 0}, "on_each_pair's_order": {"agree": 2, "disagree": 0, "too_close_to_tell": 1}}, "rev-vdW-DF2 against r²SCAN+rVV10": {"on_each_member's_sign": {"agree": 3, "disagree": 0}, "on_each_pair's_order": {"agree": 2, "disagree": 0, "too_close_to_tell": 1}, "mean_difference": 0.0267, "mean_absolute_difference_as_percent_of_the_mean_size": 11.0, "mean_absolute_difference_in_changes_between_members_as_percent_of_their_mean_size": 18.8}, "RPBE-D3 against r²SCAN+rVV10": {"on_each_member's_sign": {"agree": 3, "disagree": 0}, "on_each_pair's_order": {"agree": 2, "disagree": 0, "too_close_to_tell": 1}, "mean_difference": 0.01, "mean_absolute_difference_as_percent_of_the_mean_size": 6.8, "mean_absolute_difference_in_changes_between_members_as_percent_of_their_mean_size": 25.0}, "HSE06-D3 against r²SCAN+rVV10": {"on_each_member's_sign": {"agree": 3, "disagree": 0}, "on_each_pair's_order": {"agree": 2, "disagree": 0, "too_close_to_tell": 1}, "mean_difference": -0.07, "mean_absolute_difference_as_percent_of_the_mean_size": 28.8, "mean_absolute_difference_in_changes_between_members_as_percent_of_their_mean_size": 18.8}, "ωB97M-V against r²SCAN+rVV10": {"on_each_member's_sign": {"agree": 3, "disagree": 0}, "on_each_pair's_order": {"agree": 2, "disagree": 0, "too_close_to_tell": 1}, "mean_difference": -0.0367, "mean_absolute_difference_as_percent_of_the_mean_size": 15.1, "mean_absolute_difference_in_changes_between_members_as_percent_of_their_mean_size": 6.2}}}]}